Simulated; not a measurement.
{"reaction": "Ir(acac)(cod) + N2O → IrO(acac)(cod) + N2", "what": "Oxidation in the gas: N2O gives its O to the metal.", "abbreviations": {"acac": "acetylacetonate, C5H7O2", "cod": "1,5-cyclooctadiene, C8H12"}, "about": "One reaction of two uncharged molecules in the gas. The first is a precursor for atomic layer or chemical vapour deposition, a fragment of one or the product of its earlier exchanges, and the other a co-reactant, etchant, by-product or radical that it may meet. Such reactions run where doses overlap, and are only analogues of those on a surface. The reaction was listed by rule, so the same pair may react faster in another way, and its molecules may never have been made. Each is taken as a monomer, though some, such as BH3 and many of Al's, dimerise. Formulas show which atoms are joined, and no multiple bonds.", "method": {"program": "PySCF 2.15.1, in Gaussian basis sets with density fitting. Elements beyond Kr have scalar-relativistic core potentials, and lighter ones no relativity.", "search": "The learned potential OrbMol-v2 searched each molecule's shapes, conformers and spins. It sought the path from random guesses with the bonds half made, and by drawing the free molecules together, and followed each saddle down on both sides. Isomers of one complex are taken to interconvert freely.", "structures": "The lowest few forms of each molecule and the lowest path's saddles were relaxed in ωB97X-D3(BJ), in def2-TZVP with def2-SVP on C and H. So were that path's intermediates, and the reactants' complex and the deepest one where the potential binds them by over 34 kJ/mol, in one whole spin. That functional also gave the harmonic vibrations (by finite differences), the dipoles, the Mayer bond orders and the Hirshfeld charges, whose free atoms are spherical, spin-restricted Hartree–Fock ones.", "energies": "Single points on those structures in def2-TZVPD, with no counterpoise correction. ωB97M-V is the main method, and each molecule has the spin that is lowest in it. Open shells are unrestricted, and so is a singlet saddle, pair's complex or molecule with a partly filled d shell, where ωB97X-D3(BJ) finds that lower. Those states were tested for stability only in that functional, from which the others start. The d⁰ molecules of Cr, Ru and Os were tested too, unless a doubt says otherwise, but are taken as open shells only where all four functionals prefer that by 8 kJ/mol or more, since exact exchange favours it. Other singlet molecules are restricted and untested. r²SCAN has no exact exchange, and usually puts barriers too low. Spin–orbit coupling is left out, but for the levels of free O, OH and halogen atoms, which are from separate first-order PBE0 runs in our DFT code.", "thermal_terms": "Ideal gases at 1 bar, of rigid rotors with unscaled harmonic vibrations, each in one conformer. The entropy of modes under about 100 cm⁻¹ is damped by Grimme's formula. All the methods share these terms.", "rates": "Transition-state theory from the free reactants over each saddle, with Eckart's tunnelling. That is in series with their meeting, as hard spheres 5 Å across, and with the products' parting, by detailed balance with such a meeting (or for a single product, with its falling apart at kT/h). They're forward rates, in the limit of high pressure, with any complex in a steady state. An error of 10 kJ/mol changes one eightfold at 300 °C. The shared entropies' error can be tenfold too, and isn't in the spread."}, "known_errors": ["Against measurements on small molecules, ωB97M-V missed three of our five marks. Its reaction enthalpies are off by 7 kJ/mol on average (8%) in 27 cases with no transition metal, which passed, and by 20 (24%) in 14 with one, which missed. Its 16 rates of abstraction are off threefold on average, which passed. Its 12 other rates are off twentyfold, and their changes between like cases by 106%, which missed. The worst are its only two of transition metals: Ti(NMe2)4 with NH3 is ten million times too slow, for no known reason, and Fe(CO)4 with H2, which changes spin, 20,000 times too fast. Its 20 activation energies are off by 7 kJ/mol (42%), which missed. In that order CCSD(T), which lacks that Ti case, is off by 6%, 16%, elevenfold, eightfold and 21%. Four more cases have no calculated rate. Nearly all the rates are of silanes and germanes, and none is of Mo, W, Ru, Rh or Ir, nor of an exchange between centres, a silylation, an addition to an oxo or a transfer of O.", "In 47 random cases with a rate, most of them small, a separate search from other random starts gave one over ten times higher in 1 (2%), by 300,000 times, and over ten times lower in 2.", "DFT refines only the potential's lowest saddle for a stage, unless that fails. "], "molecules": {"Ir(acac)(cod)": {"spin": "singlet", "charges_e": ["Ir +0.20"], "dipole_D": 1.87, "symmetry_number": 2}, "N2O": {"spin": "singlet", "reacting_bonds": ["N–O 1.18 Å, order 1.74"], "charges_e": ["N +0.22"], "dipole_D": 0.16, "symmetry_number": 1}, "IrO(acac)(cod)": {"spin": "triplet", "other_spins_over_it_kJ_mol": {"singlet": {"ωB97M-V": 43.0, "PBE0-D3(BJ)": 46.7, "r²SCAN-D4": 44.8}}, "reacting_bonds": ["Ir–O 1.75 Å, order 1.79"], "charges_e": ["Ir +0.31"], "dipole_D": 4.34, "symmetry_number": 1}, "N2": {"spin": "singlet", "dipole_D": 0.0, "symmetry_number": 2}}, "reaction_enthalpy_at_298_K_kJ_mol": {"ωB97M-V": -37.3, "PBE0-D3(BJ)": -0.5, "r²SCAN-D4": -22.3, "range": "36.8 kJ/mol, 184% of their mean size", "signs": "too near zero to tell"}, "of_which_zero_point_kJ_mol": -9.2, "reaction_entropy_at_298_K_J_mol_K": 31.8, "ωB97M-V_reaction_free_energy_at_1_bar_kJ_mol": {"100 °C": -48.8, "200 °C": -51.5, "300 °C": -54.4, "400 °C": -57.2}, "paths": [{"whole_spin": "singlet", "tries": 600, "path": "The lowest found. A lower one may exist.", "stages": [{"imaginary_mode_cm-1": "632i", "enthalpy_over_the_free_reactants_at_298_K_kJ_mol": {"ωB97M-V": 144.3, "PW6B95-D3(BJ)": 155.4, "PBE0-D3(BJ)": 156.5, "r²SCAN-D4": 120.3, "range": "36.2 kJ/mol, 25% of their mean size", "signs": "agree"}, "of_which_zero_point_kJ_mol": -6.1, "entropy_at_298_K_J_mol_K": -146.7, "parting": ["N–O 1.56 Å, order 0.67"], "forming": ["Ir–O 2.11 Å, order 0.62"], "charge_on_the_first_reactants_atoms_e": 0.36, "spin_on_them": -0.67, "structure_Å": "Ir 0.00 0.00 0.00; C -4.24 0.41 0.72; H -4.17 1.38 1.24; H -5.12 0.40 0.07; H -4.35 -0.36 1.50; C -2.96 0.18 -0.03; O -1.93 0.07 0.72; C -2.98 0.09 -1.43; H -3.94 0.23 -1.91; C -1.89 -0.22 -2.26; C -2.10 -0.34 -3.75; H -1.57 0.48 -4.24; H -1.66 -1.29 -4.10; H -3.16 -0.30 -4.02; O -0.69 -0.43 -1.88; C 0.53 -0.52 1.98; H -0.41 -0.68 2.52; C 0.88 0.83 1.74; H 0.19 1.59 2.12; C 2.32 1.30 1.51; H 2.43 2.31 1.93; H 3.01 0.65 2.07; C 2.68 1.32 0.01; H 3.77 1.20 -0.13; H 2.41 2.31 -0.40; C 1.92 0.29 -0.80; H 1.79 0.54 -1.86; C 1.77 -1.07 -0.44; H 1.53 -1.76 -1.25; C 2.44 -1.69 0.79; H 3.37 -1.14 1.01; H 2.75 -2.72 0.55; C 1.50 -1.69 2.00; H 0.90 -2.61 2.00; H 2.07 -1.69 2.95; N -1.83 2.98 0.87; N -1.22 3.03 -0.07; O -0.18 2.01 -0.63"}]}, {"whole_spin": "triplet", "tries": 768, "path": "The lowest found. A lower one may exist.", "stages": [{"saddle_between": "the reactants' complex and the products' complex, by descents on the potential, whose saddle is like this one", "imaginary_mode_cm-1": "494i", "enthalpy_over_the_free_reactants_at_298_K_kJ_mol": {"ωB97M-V": 147.4, "PW6B95-D3(BJ)": 166.2, "PBE0-D3(BJ)": 163.4, "r²SCAN-D4": 136.6, "range": "29.6 kJ/mol, 19% of their mean size", "signs": "agree"}, "of_which_zero_point_kJ_mol": -6.8, "entropy_at_298_K_J_mol_K": -135.2, "parting": ["N–O 1.50 Å, order 0.75"], "forming": ["Ir–O 2.13 Å, order 0.62"], "charge_on_the_first_reactants_atoms_e": 0.37, "spin_on_them": 0.83, "structure_Å": "Ir 0.00 0.00 0.00; C -4.22 0.41 0.82; H -4.13 1.37 1.36; H -5.11 0.44 0.18; H -4.33 -0.38 1.58; C -2.95 0.19 0.04; O -1.92 0.00 0.76; C -3.00 0.21 -1.36; H -3.97 0.40 -1.82; C -1.93 -0.05 -2.23; C -2.17 -0.08 -3.72; H -1.64 0.78 -4.16; H -1.73 -0.99 -4.15; H -3.24 -0.02 -3.98; O -0.72 -0.29 -1.90; C 0.57 -0.68 1.92; H -0.35 -0.91 2.46; C 0.90 0.69 1.79; H 0.19 1.40 2.23; C 2.32 1.21 1.58; H 2.42 2.18 2.08; H 3.03 0.53 2.07; C 2.65 1.38 0.08; H 3.74 1.29 -0.09; H 2.36 2.39 -0.24; C 1.90 0.40 -0.80; H 1.76 0.73 -1.84; C 1.78 -0.99 -0.55; H 1.54 -1.62 -1.42; C 2.49 -1.69 0.60; H 3.41 -1.15 0.86; H 2.81 -2.69 0.27; C 1.57 -1.82 1.83; H 0.99 -2.76 1.75; H 2.15 -1.89 2.76; N -0.58 3.56 -2.00; N -0.18 2.57 -1.61; O -0.41 2.08 -0.21"}]}], "rates": {"whole_spin": "triplet", "°C": [100, 200, 300, 400], "log10_rate_constant_cm3_per_molecule_and_s": {"ωB97M-V": [-34.1, -29.6, -26.7, -24.6], "PBE0-D3(BJ)": [-36.3, -31.4, -28.1, -25.8], "r²SCAN-D4": [-32.6, -28.4, -25.7, -23.7], "range": [3.7, 3.0, 2.4, 2.1]}, "ωB97M-V_log10_chance_per_collision": [-24.7, -20.2, -17.3, -15.2], "ωB97M-V_limited_at_300_°C_by": "a saddle", "ωB97M-V_tunnelling_factor_at_the_highest_saddle": [1.2, 1.1, 1.1, 1.0]}, "doubts": ["An open 5d shell has strong spin–orbit coupling, which is left out, and can move these energies by tens of kJ/mol.", "N2O's saddles are easily missed. In 49 such reactions of carbonyls, half as many tries again raised three rates (6%) by two to six powers of ten, so a far faster path may exist.", "Some of these results are doubtful; see the notes after them."], "notes_on_the_results": {"doubts": ["IrO(acac)(cod) didn't converge in PW6B95-D3(BJ).", "The singlet saddle mixes spins (⟨S²⟩ is 0.75 in ωB97M-V, for 0), so one determinant describes it poorly, and nothing was projected out.", "The rate is the triplet path's, which the reactants in their lowest spins can reach only by a change of spin. That crossing wasn't calculated, and can make it far slower."]}, "run_times": ["search over shapes, conformers and spins, with the learned potential OrbMol-v2, 2 runs (35 to 36 atoms): 185 to 216 s each on 16 vCPUs (AMD EPYC, Intel Xeon).", "ωB97X-D3(BJ) relaxations and vibrations, and single points in four functionals, in PySCF, 2 runs (35 to 36 atoms): 6,619 to 36,507 s each on 16 vCPUs (AMD EPYC).", "search over shapes, conformers and spins, with the learned potential OrbMol-v2, 2 runs (2 to 3 atoms): 12 to 19 s each on 4 vCPUs (AMD EPYC, Intel Xeon).", "ωB97X-D3(BJ) relaxations and vibrations, and single points in four functionals, in PySCF, 2 runs (2 to 3 atoms): 9 to 39 s each on 4 vCPUs (AMD EPYC).", "search for a reaction's path, with the learned potential OrbMol-v2, 6 runs (38 atoms): 2,564 to 5,499 s each on 16 vCPUs (AMD EPYC, Intel Xeon).", "ωB97X-D3(BJ) saddle search and vibrations, and single points in four functionals, in PySCF, 2 runs (38 atoms): 11,065 to 24,366 s each on 32 vCPUs (AMD EPYC)."]}